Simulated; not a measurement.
{"reaction": "CoCp2 + SiH4 → Co(SiH3)Cp + CpH", "what": "Silylation in the gas: the SiH3 of SiH4 takes the place of Cp on Co, and that leaves with its H.", "abbreviations": {"CpH": "cyclopentadiene, C5H6", "Cp": "cyclopentadienyl, C5H5"}, "about": "One reaction of two uncharged molecules in the gas. The first is a precursor for atomic layer or chemical vapour deposition, a fragment of one or the product of its earlier exchanges, and the other a co-reactant, etchant, by-product or radical that it may meet. Such reactions run where doses overlap, and are only analogues of those on a surface. The reaction was listed by rule, so the same pair may react faster in another way, and its molecules may never have been made. Each is taken as a monomer, though some, such as BH3 and many of Al's, dimerise. Formulas show which atoms are joined, and no multiple bonds.", "method": {"program": "PySCF 2.15.1, in Gaussian basis sets with density fitting. Elements beyond Kr have scalar-relativistic core potentials, and lighter ones no relativity.", "search": "The learned potential OrbMol-v2 searched each molecule's shapes, conformers and spins. It sought the path from random guesses with the bonds half made, and by drawing the free molecules together, and followed each saddle down on both sides. Isomers of one complex are taken to interconvert freely.", "structures": "The lowest few forms of each molecule and the lowest path's saddles were relaxed in ωB97X-D3(BJ), in def2-TZVP with def2-SVP on C and H. So were that path's intermediates, and the reactants' complex and the deepest one where the potential binds them by over 34 kJ/mol, in one whole spin. That functional also gave the harmonic vibrations (by finite differences), the dipoles, the Mayer bond orders and the Hirshfeld charges, whose free atoms are spherical, spin-restricted Hartree–Fock ones.", "energies": "Single points on those structures in def2-TZVPD, with no counterpoise correction. ωB97M-V is the main method, and each molecule has the spin that is lowest in it. Open shells are unrestricted, and so is a singlet saddle, pair's complex or molecule with a partly filled d shell, where ωB97X-D3(BJ) finds that lower. Those states were tested for stability only in that functional, from which the others start. The d⁰ molecules of Cr, Ru and Os were tested too, unless a doubt says otherwise, but are taken as open shells only where all four functionals prefer that by 8 kJ/mol or more, since exact exchange favours it. Other singlet molecules are restricted and untested. r²SCAN has no exact exchange, and usually puts barriers too low. Spin–orbit coupling is left out, but for the levels of free O, OH and halogen atoms, which are from separate first-order PBE0 runs in our DFT code.", "thermal_terms": "Ideal gases at 1 bar, of rigid rotors with unscaled harmonic vibrations, each in one conformer. The entropy of modes under about 100 cm⁻¹ is damped by Grimme's formula. All the methods share these terms.", "rates": "Transition-state theory from the free reactants over each saddle, with Eckart's tunnelling. That is in series with their meeting, as hard spheres 5 Å across, and with the products' parting, by detailed balance with such a meeting (or for a single product, with its falling apart at kT/h). They're forward rates, in the limit of high pressure, with any complex in a steady state. An error of 10 kJ/mol changes one eightfold at 300 °C. The shared entropies' error can be tenfold too, and isn't in the spread."}, "known_errors": ["Against measurements on small molecules, ωB97M-V missed three of our five marks. Its reaction enthalpies are off by 7 kJ/mol on average (8%) in 27 cases with no transition metal, which passed, and by 20 (24%) in 14 with one, which missed. Its 16 rates of abstraction are off threefold on average, which passed. Its 12 other rates are off twentyfold, and their changes between like cases by 106%, which missed. The worst are its only two of transition metals: Ti(NMe2)4 with NH3 is ten million times too slow, for no known reason, and Fe(CO)4 with H2, which changes spin, 20,000 times too fast. Its 20 activation energies are off by 7 kJ/mol (42%), which missed. In that order CCSD(T), which lacks that Ti case, is off by 6%, 16%, elevenfold, eightfold and 21%. Four more cases have no calculated rate. Nearly all the rates are of silanes and germanes, and none is of Mo, W, Ru, Rh or Ir, nor of an exchange between centres, a silylation, an addition to an oxo or a transfer of O.", "In 47 random cases with a rate, most of them small, a separate search from other random starts gave one over ten times higher in 1 (2%), by 300,000 times, and over ten times lower in 2.", "DFT refines only the potential's lowest saddle for a stage, unless that fails. "], "molecules": {"CoCp2": {"spin": "doublet", "other_spins_over_it_kJ_mol": {"quartet": {"ωB97M-V": 6.2, "PW6B95-D3(BJ)": 14.9, "PBE0-D3(BJ)": 9.6, "r²SCAN-D4": 52.0}}, "reacting_bonds": ["Co–C 2.08 Å, order 0.49; summed over that group's 5 donor atoms, 2.18"], "charges_e": ["Co +0.12"], "dipole_D": 0.0, "symmetry_number": 10}, "SiH4": {"spin": "singlet", "reacting_bonds": ["H–Si 1.48 Å, order 0.96"], "dipole_D": 0.0, "symmetry_number": 12}, "Co(SiH3)Cp": {"spin": "quartet", "reacting_bonds": ["Co–Si 2.38 Å, order 0.96"], "charges_e": ["Co +0.26"], "dipole_D": 3.25, "symmetry_number": 1}, "CpH": {"spin": "singlet", "reacting_bonds": ["H–C 1.11 Å, order 0.92"], "dipole_D": 0.49, "symmetry_number": 2}}, "reaction_enthalpy_at_298_K_kJ_mol": {"ωB97M-V": 137.2, "PW6B95-D3(BJ)": 147.8, "PBE0-D3(BJ)": 125.8, "r²SCAN-D4": 180.6, "range": "54.8 kJ/mol, 37% of their mean size", "signs": "agree"}, "of_which_zero_point_kJ_mol": 6.1, "reaction_entropy_at_298_K_J_mol_K": 67.4, "ωB97M-V_reaction_free_energy_at_1_bar_kJ_mol": {"100 °C": 112.2, "200 °C": 105.6, "300 °C": 99.2, "400 °C": 92.8}, "paths": [{"whole_spin": "doublet", "tries": 144, "path": "The lowest found. A lower one may exist.", "stages": [{"saddle_between": "the reactants' complex and the products' complex, by descents on the potential, whose saddle is like this one", "imaginary_mode_cm-1": "1118i", "enthalpy_over_the_free_reactants_at_298_K_kJ_mol": {"ωB97M-V": 132.0, "PW6B95-D3(BJ)": 128.3, "PBE0-D3(BJ)": 104.5, "r²SCAN-D4": 91.6, "range": "40.4 kJ/mol, 35% of their mean size", "signs": "agree"}, "of_which_zero_point_kJ_mol": 5.0, "entropy_at_298_K_J_mol_K": -142.8, "parting": ["Co–C 2.00 Å, order 0.60; summed over that group's 5 donor atoms, 1.21", "H–Si 2.05 Å, order 0.23"], "forming": ["Co–Si 2.27 Å, order 0.70", "H–C 1.52 Å, order 0.40"], "other_bonds_between_the_two": ["Co–H 1.62 Å, order 0.37"], "charge_on_the_first_reactants_atoms_e": 0.07, "spin_on_them": 1.05, "structure_Å": "Co 0.00 0.00 0.00; C 1.40 1.87 0.61; H 0.99 2.78 0.17; C 0.73 1.04 1.54; H -0.13 1.32 2.16; C 1.68 -0.04 1.87; H 1.50 -0.77 2.66; C 2.96 0.36 1.37; H 3.88 -0.22 1.45; C 2.77 1.47 0.55; H 3.53 1.93 -0.08; C -2.02 0.55 0.28; H -2.36 1.34 0.95; C -1.70 0.71 -1.09; H -1.71 1.64 -1.66; C -1.24 -0.55 -1.57; H -0.93 -0.77 -2.59; C -1.39 -1.52 -0.50; H -1.13 -2.57 -0.56; C -1.88 -0.84 0.63; H -2.06 -1.27 1.61; Si 1.61 -0.70 -1.44; H 3.01 -0.91 -0.98; H 1.68 0.27 -2.57; H 1.20 -2.01 -2.05; H 1.31 -0.76 0.58"}], "lowest_complexes_found": [{"what": "the products' complex", "enthalpy_over_the_free_reactants_at_298_K_kJ_mol": {"ωB97M-V": 55.0, "PW6B95-D3(BJ)": 64.3, "PBE0-D3(BJ)": 37.7, "r²SCAN-D4": 31.9, "range": "32.4 kJ/mol, 69% of their mean size", "signs": "agree"}, "entropy_at_298_K_J_mol_K": -140.6, "parting": ["Co–C 1.99 Å, order 0.59; summed over that group's 5 donor atoms, 1.27", "H–Si 2.64 Å, order 0.00"], "forming": ["Co–Si 2.25 Å, order 0.82", "H–C 1.10 Å, order 0.92"], "other_bonds_between_the_two": ["C–Si 2.71 Å, order 0.24"], "charge_on_the_first_reactants_atoms_e": 0.07, "spin_on_them": 1.05}]}, {"whole_spin": "quartet", "tries": 144, "path": "The lowest found. A lower one may exist.", "stages": [{"saddle_between": "the reactants' complex and the products' complex, by descents on the potential, whose saddle is like this one", "imaginary_mode_cm-1": "1328i", "enthalpy_over_the_free_reactants_at_298_K_kJ_mol": {"ωB97M-V": 166.4, "PW6B95-D3(BJ)": 164.6, "PBE0-D3(BJ)": 135.1, "r²SCAN-D4": 167.9, "range": "32.8 kJ/mol, 21% of their mean size", "signs": "agree"}, "of_which_zero_point_kJ_mol": 0.9, "entropy_at_298_K_J_mol_K": -116.6, "parting": ["Co–C 2.24 Å, order 0.37; summed over that group's 5 donor atoms, 0.96", "H–Si 1.97 Å, order 0.32"], "forming": ["Co–Si 2.45 Å, order 0.64", "H–C 1.44 Å, order 0.42"], "other_bonds_between_the_two": ["Co–H 1.87 Å, order 0.20"], "charge_on_the_first_reactants_atoms_e": 0.09, "spin_on_them": 2.92, "structure_Å": "Co 0.00 0.00 0.00; C -1.93 0.81 -0.85; H -2.04 1.86 -1.12; C -1.44 -0.22 -1.70; H -1.11 -0.11 -2.74; C -1.48 -1.45 -0.97; H -1.17 -2.42 -1.34; C -2.00 -1.17 0.32; H -2.15 -1.89 1.12; C -2.28 0.23 0.39; H -2.68 0.76 1.26; C 2.20 1.74 1.18; H 2.58 2.67 0.75; C 0.83 1.54 1.61; H 0.06 2.31 1.67; C 0.72 0.23 2.11; H -0.13 -0.19 2.65; C 1.97 -0.44 1.82; H 2.25 -1.41 2.24; C 2.91 0.58 1.39; H 3.95 0.40 1.12; Si 1.87 -0.48 -1.51; H 3.30 -0.78 -1.22; H 1.88 0.77 -2.33; H 1.40 -1.57 -2.42; H 1.68 -0.71 0.43"}]}], "rates": {"whole_spin": "doublet", "°C": [100, 200, 300, 400], "log10_rate_constant_cm3_per_molecule_and_s": {"ωB97M-V": [-32.3, -28.2, -25.5, -23.6], "PW6B95-D3(BJ)": [-31.8, -27.8, -25.2, -23.3], "PBE0-D3(BJ)": [-28.5, -25.2, -23.0, -21.4], "r²SCAN-D4": [-31.3, -25.9, -22.5, -20.5], "range": [3.8, 3.0, 3.0, 3.1]}, "ωB97M-V_log10_chance_per_collision": [-23.0, -18.9, -16.2, -14.3], "ωB97M-V_limited_at_300_°C_by": "a saddle", "ωB97M-V_tunnelling_factor_at_the_highest_saddle": [1.0, 1.0, 1.0, 1.0]}, "doubts": ["Some of these results are doubtful; see the notes after them."], "notes_on_the_results": {"doubts": ["On the potential the doublet saddle's descent towards the reactants stops in a strained form, about 110 kJ/mol over them. The way between the two wasn't sought, so the barrier may be higher.", "The rate is the doublet path's, which the products in their lowest spins can reach only by a change of spin. That crossing wasn't calculated, and can make it far slower, unless they can first form in that spin at little cost."]}, "run_times": ["search over shapes, conformers and spins, with the learned potential OrbMol-v2, 4 runs (5 to 21 atoms): 13 to 168 s each on 4 vCPUs (AMD EPYC, Intel Xeon).", "ωB97X-D3(BJ) relaxations and vibrations, and single points in four functionals, in PySCF, 2 runs (15 to 21 atoms): 2,402 to 5,357 s each on 8 vCPUs (AMD EPYC, Intel Xeon).", "ωB97X-D3(BJ) relaxations and vibrations, and single points in four functionals, in PySCF, 2 runs (5 to 11 atoms): 24 to 154 s each on 4 vCPUs (AMD EPYC).", "search for a reaction's path, with the learned potential OrbMol-v2, 4 runs (26 atoms): 729 to 1,379 s each on 16 vCPUs (AMD EPYC, Intel Xeon).", "ωB97X-D3(BJ) saddle search and vibrations, and single points in four functionals, in PySCF, 2 runs (26 atoms): 7,166 to 8,528 s each on 8 vCPUs (AMD EPYC, Intel Xeon).", "ωB97X-D3(BJ) relaxation of a complex, its vibrations, and single points in four functionals, in PySCF (26 atoms): 5,613 s on 8 vCPUs (AMD EPYC)."]}